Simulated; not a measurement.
{"formula": "Ra2CaSeO6", "space_group": "Fm-3m", "property": "Bader charges", "method": {"name": "r²SCAN, with Bader's analysis of the density", "program": "our DFT code", "known_error": "In our tests on over 100 crystals, our DFT code's and VASP's mean charges of an element differed by 0.01 e in the median, and by about 0.3 e at most, in perchlorates, where our DFT code's match a calculation with all the electrons."}, "notes": ["A Bader charge is not an oxidation state: in a salt it's usually smaller, and in an alloy it also counts how the atoms share the space.", "Our own script averages the atoms' charges, and gives any maximum of the density on a bond between two like atoms of a non-metal or metalloid to those atoms.", "The values leave out spin–orbit coupling.", "The remaining notes are on the crystal's structure and ground state.", "Nearly all the compounds of Ra from which the hull is built are copies of like elements' compounds, so a missing competing phase is likelier than usual.", "The gap in r²SCAN is typically 20 to 30% too narrow, by our tests."], "structure": {"cell": {"a": 8.329}, "sites": [["Ra", "8c", 0.25, 0.25, 0.25], ["Ca", "4a", 0, 0, 0], ["Se", "4b", 0.5, 0.5, 0.5], ["O", "24e", 0.2802, 0, 0]], "relaxed_in": "r²SCAN", "starting_structure": "a guess, made by putting other elements into another crystal's structure, with its cell estimated from like compounds, by learned potentials and a fit to DFT's volumes"}, "values": {"mean_charges_e": {"Ra": 1.62, "Ca": 1.59, "Se": 2.82, "O": -1.27}, "mean_basin_volumes_Å3": {"Ra": 24.6, "Ca": 11.3, "Se": 6.5, "O": 12.9}}, "ground_state": {"method": "r²SCAN", "program": "our DFT code", "energy_above_hull_meV_per_atom": 0, "magnetic_order": "none"}, "run_times": {"this_property": ["Our DFT code, r²SCAN single point with Bader charges (10 atoms, 7×7×7 k-mesh): 10 s on 4 vCPUs (Intel Xeon)."]}}